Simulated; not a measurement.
{"material": "C2/c Y₂SiO₅(10-1) on P-42₁m BaS₃(100)", "family": "junctions of semiconductors and insulators", "design": {"substrate": "BaS3", "film": "Y2SiO5", "fit": 1}, "method": "One abrupt interface between two stoichiometric slabs in vacuum, at 0 K, with the film strained to the substrate. Indices are on the axes of each space group's standard setting. Each crystal was relaxed beforehand in r²SCAN+rVV10 in VASP. The learned potential PET-MAD ranked its faces and endings, and with D3 chose the arrangement, and but for magnetic metals and some other magnets set the film's thinning and inner displacements and each slab's far face, which DFT holds as they are. r²SCAN+rVV10 in our DFT code (PAW, 480 eV, dipole correction) relaxed up to 6 Å on each side of the interface, and the same atoms of each slab alone, for up to three pairs of endings. The values are those of the pair with the highest work of separation less the cost of its two cuts, which is the potential's less what the bare slabs gain in DFT. Band edges are those of the unstrained bulk crystals in HSE06, plus any spin–orbit shift from r²SCAN in VASP, lined up by the atoms' potentials in each slab's middle, and followed to the interface along any field there.", "check_against_measurements": {"summary": "The valence offsets were compared with published measurements on 103 pairs, whatever face was measured, and the conduction offsets on 40, many of them derived from measured gaps. They were 0.91 and 0.93 eV off (root mean square). Half of the valence offsets were within 0.38 eV, but 19 missed by over 1 eV, and the worst by 3.9 eV. Sorted afterwards, those with a face that is said to be made neutral by a partly filled plane, or with a warning of a field, did no better than predicting no change, and those with a gap of over 6 eV were about 1.2 eV off. The work and the dipole are unchecked. About a fifth of the library was added after this comparison: most of its magnets, ordered alloys and semimetals, every crystal of over 24 atoms, and those with Pr, Nd or a noble gas.", "properties": {"valence offset": {"bar": "missed, with a mean error in a change of 0.92 eV, against a bar of 0.35 and 1.76 for predicting no change", "least_change_taken_as_resolved": "0.95 eV"}, "conduction offset": {"bar": "missed, with a mean error in a change of 0.70 eV, against a bar of 0.35 and 1.42 for predicting no change", "least_change_taken_as_resolved": "0.95 eV"}}}, "known_limit": "Our DFT code often warns that a k-mesh, which is shifted off Γ, lacks the crystal's symmetry. For 107 bulk crystals with that warning, the HSE06 gaps were within 0.1 eV of VASP's. Its effect on the slabs is untested.", "warnings": ["Only those faces of Y₂SiO₅ that have small cells were tried, so it may have one of lower energy.", "Nothing tests how far the two crystals would react in time, or whether this interface could be grown. Other faces, endings or oxygen contents can give very different values."], "substrate": {"formula": "BaS3", "space_group": "P-42_1m", "lattice_lengths_A": [6.869, 6.869, 4.164], "face": "(100)", "cells_in_the_ending": 1, "outer_planes_before_relaxing": "S, BaS at 1.2 Å, S at 2.5 Å", "on_the_relaxed_bare_face": "each element's outermost atom lies at a depth of 0.0 Å for S and 1.5 Å for Ba", "hse06_gap_eV": 2.45, "r2scan_rvv10_gap_without_spin_orbit_coupling_eV": 1.77, "spin_orbit_coupling_included": true, "bare_ionisation_energy_eV": 5.89, "bare_electron_affinity_eV": 3.44}, "film": {"formula": "Y2SiO5", "space_group": "C2/c", "lattice_lengths_A": [14.412, 6.704, 10.377], "face": "(10-1)", "cells_in_the_ending": 1, "outer_planes_before_relaxing": "O₄, Y₂ at 0.4 Å, Si₂O₂ at 1.0 Å, Y₂O₂ at 1.7 Å", "on_the_relaxed_bare_face": "each element's outermost atom lies at a depth of 0.0 Å for O, 0.7 Å for Y and 0.9 Å for Si", "note": "The lattice lengths are the unstrained crystal's, and the bare levels the strained film's.", "hse06_gap_eV": 6.56, "r2scan_rvv10_gap_without_spin_orbit_coupling_eV": 5.42, "spin_orbit_coupling_included": true, "bare_ionisation_energy_eV": 8.13, "bare_electron_affinity_eV": 1.57}, "fit": "1 cell of Y₂SiO₅(10-1) on 3 of BaS₃(100), with [010] along [010], in 85.8 Å² and 200 atoms; the film is strained by +2.5% and +0.0% in the plane and −0.5% along its normal", "values": {"valence_offset_eV": -2.47, "conduction_offset_eV": 1.64, "work_of_separation_J_per_m2": 0.69, "shortest_distance_across_A": 2.59, "interface_dipole_eV": -0.23, "alignment": "straddling (type I), with the lower conduction edge in BaS₃ and the higher valence edge in BaS₃"}, "standard_errors": {}, "definitions": {"valence_offset_eV": "The film's valence edge less the substrate's.", "conduction_offset_eV": "The film's conduction edge less the substrate's.", "work_of_separation_J_per_m2": "The energy to part the interface into two relaxed slabs, with the film still strained.", "shortest_distance_across_A": "The shortest distance between an atom of the substrate and one of the film.", "interface_dipole_eV": "How far joining raises the film's levels against the substrate's, from where a common vacuum level puts them."}, "search": ["the learned potential PET-MAD, with D3's dispersion, relaxed 48 placings of 2 pairs of endings, and has a work of separation of 0.71 J/m² for this one", "BaS₃ ends, before relaxing and in one cell of its face, in S, BaS at 1.2 Å, S at 2.5 Å", "Y₂SiO₅ ends, before relaxing and in one cell of its face, in O₄, Y₂ at 0.4 Å, Si₂O₂ at 1.0 Å, Y₂O₂ at 1.7 Å"], "other_endings": ["in the same DFT with Y₂SiO₅ ending in O₂, Y₂O₂ at 0.4 Å, Si₂O₂ at 1.2 Å, Y₂O₂ at 1.8 Å, which ranks 0.26 J/m² behind: valence offset −2.23 eV, conduction offset +1.88 eV, dipole −0.99 eV and work of separation 0.55 J/m², with a bare ionisation energy of 7.13 eV for Y₂SiO₅ and O–S nearest across (its joined cell's furthest atom, of S, moved 1.51 Å; less sure, for a rearranged joined cell)"], "bonding": "shortest distance across 2.59 Å (O–Ba, the film's atom first); contacts within 1.17 times their covalent radii and 0.7 Å of both atoms' shortest: O–Ba 4.7 per nm² at 2.59–2.99 Å, Y–S 3.5 per nm² at 2.94–3.15 Å", "structure": {"cell_A": [[0.0, 6.869, 0.0], [-12.491, 0.0, 0.0], [0.0, 0.0, 53.76]], "symbols": "S Ba S S S Ba S S S Ba S S S Ba S S S Ba S S S Ba S S S Ba S S S Ba S S S Ba S S S Ba S S S Ba S S S Ba S S S Ba S S S Ba S S S Ba S S S Ba S S S Ba S S S Ba S S O O O O Y Y O O Si Si Y Y O O O O O O O O Y Y Si Si O O Y Y O O O O O O O O Y Y O O Si Si Y Y O O O O O O O O Y Y Si Si O O Y Y O O O O O O O O Y Y O O Si Si Y Y O O O O O O O O Y Y Si Si O O Y Y O O O O O O O O Y Y O O Si Si Y Y O O O O O O O O Y Y Si Si O O Y Y O O O O", "substrate_atoms": 72, "positions_from_the_learned_potential_A": [[-6.19, 1.43, 6.6], [-8.35, 3.36, 8.07], [-5.07, 0.14, 7.74], [-6.19, 5.71, 8.99], [-6.34, 2.17, 10.15], [-8.36, 6.82, 11.3], [-7.47, 3.41, 11.37], [-6.34, 4.67, 12.57], [-6.15, 1.23, 13.54], [-8.33, 3.43, 14.77], [-5.03, 0.0, 14.77], [-6.15, 5.64, 16.0], [-6.34, 2.2, 16.97], [-8.33, 0.0, 18.2], [-7.46, 3.43, 18.2], [-6.34, 4.67, 19.43], [-6.15, 1.23, 20.41], [-8.28, 3.44, 21.67], [-5.0, 0.01, 21.62], [-6.14, 5.69, 22.89], [-6.24, 2.39, 23.95], [-8.27, 0.39, 25.11], [-7.49, 3.75, 24.93], [-6.44, 4.87, 26.36], [-2.03, 1.43, 6.6], [-4.18, 3.36, 8.07], [-0.91, 0.14, 7.74], [-2.03, 5.71, 8.99], [-2.18, 2.17, 10.15], [-4.19, 6.82, 11.3], [-3.31, 3.41, 11.37], [-2.18, 4.67, 12.57], [-1.99, 1.23, 13.54], [-4.16, 3.43, 14.77], [-0.86, 0.0, 14.77], [-1.99, 5.64, 16.0], [-2.18, 2.2, 16.97], [-4.16, 0.0, 18.2], [-3.3, 3.43, 18.2], [-2.18, 4.67, 19.43], [-1.99, 1.23, 20.41], [-4.18, 3.37, 21.66], [-0.9, 6.8, 21.6], [-2.05, 5.51, 22.78], [-2.18, 2.11, 23.95], [-4.03, 6.63, 25.08], [-3.34, 3.3, 25.23], [-2.13, 4.47, 26.43], [-10.36, 1.43, 6.6], [-0.02, 3.36, 8.07], [-9.24, 0.14, 7.74], [-10.35, 5.71, 8.99], [-10.5, 2.17, 10.15], [-0.03, 6.82, 11.3], [-11.64, 3.41, 11.37], [-10.5, 4.67, 12.57], [-10.31, 1.23, 13.54], [0.0, 3.43, 14.77], [-9.19, 0.0, 14.77], [-10.31, 5.64, 16.0], [-10.5, 2.2, 16.97], [0.0, 0.0, 18.2], [-11.63, 3.43, 18.2], [-10.5, 4.67, 19.43], [-10.31, 1.23, 20.41], [-12.46, 3.36, 21.63], [-9.14, 0.02, 21.63], [-10.21, 5.63, 22.86], [-10.58, 2.27, 24.0], [-0.02, 6.5, 24.86], [-11.37, 3.42, 25.58], [-10.19, 4.97, 26.3], [-6.05, 4.49, 46.96], [-12.29, 4.81, 46.95], [-8.6, 3.4, 47.16], [-2.35, 5.9, 47.15], [-3.95, 4.61, 46.45], [-10.2, 4.69, 46.45], [-9.78, 6.77, 46.17], [-3.53, 2.52, 46.18], [-7.29, 3.74, 46.27], [-1.05, 5.56, 46.26], [-1.51, 2.15, 45.43], [-7.76, 0.27, 45.43], [-7.93, 4.84, 45.17], [-1.68, 4.46, 45.16], [-0.57, 0.04, 45.42], [-6.82, 2.38, 45.42], [-11.79, 2.46, 44.71], [-5.54, 6.84, 44.71], [-4.49, 4.41, 44.24], [-10.74, 4.89, 44.24], [-11.03, 0.32, 44.38], [-4.78, 2.1, 44.39], [-5.12, 5.77, 43.55], [-11.36, 3.52, 43.54], [-2.58, 2.19, 43.59], [-8.83, 0.23, 43.59], [-8.54, 4.66, 43.01], [-2.29, 4.63, 43.01], [-3.81, 6.34, 42.76], [-10.06, 2.94, 42.76], [-6.36, 5.41, 42.59], [-0.11, 3.89, 42.59], [-11.27, 0.48, 42.07], [-5.03, 1.94, 42.08], [-1.31, 6.41, 41.88], [-7.55, 2.89, 41.87], [-9.08, 1.18, 41.63], [-2.84, 1.24, 41.63], [-2.5, 3.58, 41.12], [-8.74, 5.71, 41.12], [-0.01, 0.1, 41.07], [-6.25, 2.31, 41.08], [-6.57, 5.54, 40.37], [-0.34, 3.74, 40.37], [-0.62, 1.44, 40.31], [-6.85, 0.98, 40.31], [-5.79, 3.41, 39.97], [-12.03, 5.87, 39.97], [-4.44, 5.88, 39.67], [-10.69, 3.42, 39.67], [-9.61, 0.98, 39.33], [-3.38, 1.44, 39.33], [-3.66, 3.74, 39.26], [-9.9, 5.54, 39.26], [-10.22, 2.31, 38.56], [-3.98, 0.11, 38.56], [-7.73, 5.71, 38.51], [-1.49, 3.57, 38.51], [-1.15, 1.24, 38.0], [-7.39, 1.18, 38.0], [-8.92, 2.87, 37.76], [-2.68, 6.39, 37.77], [-11.46, 1.93, 37.59], [-5.2, 0.51, 37.58], [-3.9, 3.92, 37.01], [-10.15, 5.34, 37.01], [-6.43, 2.98, 36.84], [-0.19, 6.33, 36.83], [-1.71, 4.61, 36.59], [-7.96, 4.68, 36.59], [-7.62, 0.14, 36.08], [-1.38, 2.28, 36.08], [-5.13, 3.54, 36.04], [-11.38, 5.74, 36.04], [-11.7, 2.11, 35.33], [-5.46, 0.31, 35.33], [-5.74, 4.87, 35.27], [-11.98, 4.41, 35.27], [-10.92, 6.84, 34.93], [-4.67, 2.44, 34.93], [-9.57, 2.44, 34.63], [-3.33, 6.85, 34.63], [-2.25, 4.42, 34.29], [-8.51, 4.87, 34.29], [-8.78, 0.31, 34.22], [-2.53, 2.11, 34.23], [-2.86, 5.75, 33.52], [-9.1, 3.54, 33.52], [-0.37, 2.28, 33.47], [-6.62, 0.14, 33.47], [-6.28, 4.67, 32.96], [-0.03, 4.61, 32.97], [-1.57, 6.33, 32.71], [-7.82, 2.98, 32.7], [-4.08, 5.37, 32.52], [-10.33, 3.92, 32.53], [-9.03, 0.51, 32.01], [-2.71, 2.05, 31.99], [-11.55, 6.38, 31.74], [-5.3, 2.9, 31.91], [-6.84, 1.19, 31.6], [-0.56, 1.27, 31.56], [-0.26, 3.62, 31.04], [-6.5, 5.56, 30.94], [-10.21, 0.08, 30.99], [-4.0, 2.37, 31.1], [-4.32, 5.58, 30.24], [-10.53, 3.77, 30.25], [-10.83, 1.43, 30.24], [-4.62, 0.98, 30.46], [-3.67, 3.37, 29.84], [-9.67, 5.84, 29.93], [-2.21, 5.92, 29.3], [-8.5, 3.37, 29.04], [-7.47, 0.98, 29.48], [-1.24, 1.51, 29.34], [-1.38, 3.79, 29.16], [-7.55, 5.53, 29.02], [-8.1, 1.96, 28.3], [-1.84, 0.34, 28.33], [-5.45, 6.14, 28.45], [-11.82, 3.48, 28.54], [-11.44, 1.48, 28.04], [-5.1, 1.36, 28.3], [-6.87, 1.95, 27.23], [-0.55, 0.11, 27.35], [-9.34, 1.19, 27.57], [-3.13, 0.86, 27.51]], "relaxed_positions_A": [[-6.19, 1.43, 6.6], [-8.35, 3.36, 8.07], [-5.07, 0.14, 7.74], [-6.19, 5.71, 8.99], [-6.34, 2.17, 10.15], [-8.36, 6.82, 11.3], [-7.47, 3.41, 11.37], [-6.34, 4.67, 12.57], [-6.15, 1.23, 13.54], [-8.33, 3.43, 14.77], [-5.03, 0.0, 14.77], [-6.15, 5.64, 16.0], [-6.34, 2.2, 16.97], [-8.33, 0.0, 18.2], [-7.46, 3.43, 18.2], [-6.34, 4.67, 19.43], [-6.15, 1.23, 20.41], [-8.29, 3.45, 21.67], [-5.0, 0.01, 21.62], [-6.15, 5.69, 22.88], [-6.24, 2.38, 23.94], [-8.27, 0.37, 25.1], [-7.51, 3.71, 24.95], [-6.46, 4.86, 26.36], [-2.03, 1.43, 6.6], [-4.18, 3.36, 8.07], [-0.91, 0.14, 7.74], [-2.03, 5.71, 8.99], [-2.18, 2.17, 10.15], [-4.19, 6.82, 11.3], [-3.31, 3.41, 11.37], [-2.18, 4.67, 12.57], [-1.99, 1.23, 13.54], [-4.16, 3.43, 14.77], [-0.86, 0.0, 14.77], [-1.99, 5.64, 16.0], [-2.18, 2.2, 16.97], [-4.16, 0.0, 18.2], [-3.3, 3.43, 18.2], [-2.18, 4.67, 19.43], [-1.99, 1.23, 20.41], [-4.19, 3.38, 21.65], [-0.9, 6.8, 21.61], [-2.05, 5.52, 22.79], [-2.18, 2.12, 23.95], [-4.05, 6.64, 25.07], [-3.35, 3.3, 25.22], [-2.15, 4.47, 26.42], [-10.36, 1.43, 6.6], [-0.02, 3.36, 8.07], [-9.24, 0.14, 7.74], [-10.35, 5.71, 8.99], [-10.5, 2.17, 10.15], [-0.03, 6.82, 11.3], [-11.64, 3.41, 11.37], [-10.5, 4.67, 12.57], [-10.31, 1.23, 13.54], [0.0, 3.43, 14.77], [-9.19, 0.0, 14.77], [-10.31, 5.64, 16.0], [-10.5, 2.2, 16.97], [0.0, 0.0, 18.2], [-11.63, 3.43, 18.2], [-10.5, 4.67, 19.43], [-10.31, 1.23, 20.41], [-12.47, 3.37, 21.62], [-9.14, 0.02, 21.62], [-10.21, 5.64, 22.87], [-10.59, 2.25, 24.0], [-0.02, 6.51, 24.87], [-11.39, 3.44, 25.55], [-10.18, 4.93, 26.31], [-6.04, 4.5, 46.95], [-12.28, 4.81, 46.95], [-8.59, 3.4, 47.15], [-2.35, 5.9, 47.15], [-3.94, 4.61, 46.45], [-10.19, 4.69, 46.44], [-9.78, 6.78, 46.17], [-3.53, 2.53, 46.17], [-7.29, 3.74, 46.26], [-1.04, 5.56, 46.26], [-1.5, 2.16, 45.42], [-7.75, 0.28, 45.43], [-7.93, 4.84, 45.16], [-1.68, 4.46, 45.16], [-0.56, 0.05, 45.42], [-6.81, 2.39, 45.42], [-11.78, 2.47, 44.71], [-5.54, 6.84, 44.71], [-4.49, 4.41, 44.24], [-10.73, 4.89, 44.23], [-11.02, 0.33, 44.38], [-4.78, 2.11, 44.38], [-5.11, 5.78, 43.54], [-11.35, 3.53, 43.54], [-2.58, 2.2, 43.59], [-8.82, 0.24, 43.59], [-8.53, 4.67, 43.01], [-2.28, 4.64, 43.01], [-3.81, 6.35, 42.76], [-10.05, 2.95, 42.76], [-6.35, 5.41, 42.59], [-0.11, 3.89, 42.58], [-11.27, 0.48, 42.07], [-5.02, 1.95, 42.08], [-1.3, 6.42, 41.87], [-7.54, 2.9, 41.86], [-9.07, 1.19, 41.62], [-2.83, 1.25, 41.62], [-2.49, 3.58, 41.11], [-8.73, 5.72, 41.12], [0.0, 0.11, 41.07], [-6.24, 2.31, 41.07], [-6.57, 5.55, 40.37], [-0.33, 3.75, 40.36], [-0.61, 1.44, 40.3], [-6.84, 0.98, 40.3], [-5.79, 3.41, 39.96], [-12.02, 5.88, 39.96], [-4.43, 5.88, 39.66], [-10.68, 3.42, 39.66], [-9.61, 0.99, 39.32], [-3.37, 1.44, 39.32], [-3.65, 3.75, 39.26], [-9.89, 5.55, 39.26], [-10.22, 2.32, 38.56], [-3.97, 0.11, 38.55], [-7.73, 5.72, 38.51], [-1.48, 3.58, 38.51], [-1.14, 1.24, 38.0], [-7.38, 1.19, 38.0], [-8.91, 2.88, 37.76], [-2.67, 6.4, 37.77], [-11.45, 1.93, 37.58], [-5.2, 0.52, 37.58], [-3.89, 3.93, 37.0], [-10.14, 5.35, 37.01], [-6.42, 2.98, 36.83], [-0.18, 6.33, 36.82], [-1.71, 4.62, 36.59], [-7.95, 4.68, 36.59], [-7.62, 0.15, 36.08], [-1.37, 2.28, 36.08], [-5.13, 3.54, 36.03], [-11.37, 5.75, 36.03], [-11.69, 2.12, 35.33], [-5.45, 0.32, 35.33], [-5.74, 4.88, 35.26], [-11.97, 4.42, 35.26], [-10.91, 6.85, 34.92], [-4.66, 2.44, 34.92], [-9.56, 2.45, 34.62], [-3.32, 6.86, 34.62], [-2.24, 4.42, 34.29], [-8.5, 4.88, 34.28], [-8.77, 0.31, 34.22], [-2.52, 2.12, 34.22], [-2.85, 5.75, 33.52], [-9.1, 3.55, 33.51], [-0.36, 2.28, 33.47], [-6.61, 0.14, 33.47], [-6.27, 4.68, 32.96], [-0.02, 4.62, 32.96], [-1.56, 6.34, 32.71], [-7.81, 2.99, 32.69], [-4.08, 5.37, 32.53], [-10.33, 3.92, 32.54], [-9.03, 0.51, 32.01], [-2.71, 2.06, 31.99], [-11.54, 6.38, 31.73], [-5.3, 2.91, 31.9], [-6.84, 1.18, 31.59], [-0.56, 1.27, 31.54], [-0.26, 3.62, 31.05], [-6.5, 5.57, 30.95], [-10.21, 0.09, 30.99], [-4.0, 2.37, 31.1], [-4.32, 5.58, 30.24], [-10.52, 3.78, 30.25], [-10.83, 1.43, 30.23], [-4.61, 0.98, 30.46], [-3.68, 3.38, 29.83], [-9.66, 5.84, 29.94], [-2.2, 5.93, 29.32], [-8.48, 3.37, 29.04], [-7.48, 0.98, 29.47], [-1.24, 1.52, 29.34], [-1.37, 3.8, 29.17], [-7.55, 5.53, 29.02], [-8.1, 1.96, 28.29], [-1.83, 0.34, 28.34], [-5.44, 6.14, 28.48], [-11.82, 3.5, 28.55], [-11.45, 1.5, 28.03], [-5.1, 1.36, 28.29], [-6.87, 1.93, 27.23], [-0.54, 0.09, 27.37], [-9.36, 1.22, 27.56], [-3.13, 0.85, 27.52]], "largest_force_eV_per_A": 0.064}, "run_times": ["structure search with the learned potential PET-MAD and D3 (200 atoms): 819 s on 16 vCPUs (AMD EPYC).", "r²SCAN+rVV10 potentials and edges of a bulk crystal in our DFT code, 2 runs (8 to 32 atoms): 10 to 22 s each on 16 vCPUs (Intel Xeon).", "HSE06 band edges of a bulk crystal in our DFT code (8 atoms): 15 s on 16 vCPUs (Intel Xeon).", "HSE06 band edges of a bulk crystal in our DFT code (32 atoms): 7 s on 60 vCPUs (AMD EPYC).", "r²SCAN+rVV10 relaxation of a slab in our DFT code, 5 runs (72 to 200 atoms): 46 to 625 s each on 16 vCPUs (AMD EPYC, Intel Xeon).", "r²SCAN+rVV10 single point of a slab in our DFT code, 5 runs (72 to 200 atoms): 47 to 260 s each on 16 vCPUs (AMD EPYC)."]}